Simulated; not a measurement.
{"formula": "Ba7H12At2", "space_group": "P-6", "property": "Bader charges", "method": {"name": "r²SCAN, with Bader's analysis of the density", "program": "our DFT code", "known_error": "In our tests on over 100 crystals, our DFT code's and VASP's mean charges of an element differed by 0.01 e in the median, and by about 0.3 e at most, in perchlorates, where our DFT code's match a calculation with all the electrons."}, "notes": ["A Bader charge is not an oxidation state: in a salt it's usually smaller, and in an alloy it also counts how the atoms share the space.", "Our own script averages the atoms' charges, and gives any maximum of the density on a bond between two like atoms of a non-metal or metalloid to those atoms.", "The values leave out spin–orbit coupling.", "The remaining notes are on the crystal's structure and ground state.", "Nearly all the compounds of At from which the hull is built are copies of like elements' compounds, so a missing competing phase is likelier than usual.", "Spin–orbit coupling, left out unless a result names it, is strong in At. In our r²SCAN tests it raised four astatides' formation energies by 0.2 eV per At atom, lowered KAtF₄'s by as much, and narrowed the astatides' gaps by up to 0.9 eV.", "The gap in r²SCAN is typically 20 to 30% too narrow, by our tests.", "With spin–orbit coupling a gap in r²SCAN is usually too narrow, so it needn't be nearer the real one than the gap without."], "structure": {"cell": {"a": 10.856, "c": 4.454}, "sites": [["Ba", "1a", 0, 0, 0], ["Ba", "3j", 0.3987, 0.0847, 0], ["Ba", "3k", 0.095, 0.7142, 0.5], ["H", "3j", 0.1299, 0.2718, 0], ["H", "3j", 0.4228, 0.3559, 0], ["H", "3k", 0.0546, 0.4415, 0.5], ["H", "3k", 0.208, 0.0929, 0.5], ["At", "1c", "1/3", "2/3", 0], ["At", "1f", "2/3", "1/3", 0.5]], "relaxed_in": "r²SCAN", "starting_structure": "a guess, made by putting other elements into another crystal's structure, with its cell estimated from like compounds, by learned potentials and a fit to DFT's volumes"}, "values": {"mean_charges_e": {"Ba": 1.44, "H": -0.72, "At": -0.71}, "mean_basin_volumes_Å3": {"Ba": 27.7, "H": 13.9, "At": 46.7}}, "ground_state": {"method": "r²SCAN", "program": "our DFT code", "energy_above_hull_meV_per_atom": 11, "magnetic_order": "none"}, "run_times": {"this_property": ["Our DFT code, r²SCAN single point with Bader charges (21 atoms, 144 k-points): 27 s on 16 vCPUs (Intel Xeon)."]}}